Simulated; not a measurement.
{"material": "I4/mmm NbGa₃(001) on Cm B₄C(010)", "family": "metals on semiconductors and insulators", "design": {"substrate": "B4C", "film": "NbGa3", "fit": 1}, "method": "One abrupt interface between two stoichiometric slabs in vacuum, at 0 K, with the film strained to the substrate. Indices are on the axes of each space group's standard setting. Each crystal was relaxed beforehand in r²SCAN+rVV10 in VASP. The learned potential PET-MAD ranked its faces and endings, and with D3 chose the arrangement, and but for magnetic metals and some other magnets set the film's thinning and inner displacements and each slab's far face, which DFT holds as they are. r²SCAN+rVV10 in our DFT code (PAW, 480 eV, dipole correction) relaxed up to 6 Å on each side of the interface, and the same atoms of each slab alone, for up to three pairs of endings. The values are those of the pair with the highest work of separation less the cost of its two cuts, which is the potential's less what the bare slabs gain in DFT. That pair's bare substrate is then looked up in a table, made once beforehand, of the slabs that this library's calculations relaxed for the same cut of that face. The lowest in the same cell and on the same k-mesh is taken, unless one on another mesh, or in a smaller cell that tiles this one, is clearly lower. Any with more paired anions is passed over. The table's slab is run as it stands, in this cell and on this k-mesh, and here it's 0.26 J/m² lower than the search's own. So the work of separation, the substrate's bare levels and the dipole are that slab's. The bare film is the search's own, and may not be its lowest. The field that carries the joined cell's band edges to the interface is still fitted with the search's own slab. Band edges are those of the unstrained bulk crystals in HSE06, plus any spin–orbit shift, lined up by the atoms' potentials in each slab's middle, and followed to the interface along any field there.", "check_against_measurements": {"summary": "The barriers were compared with published measurements on 249 pairs, whatever face was measured and with a pair's two barriers related by its measured gap, and were 0.45 eV off for electrons and 0.53 for holes (root mean square), with the largest misses on wide gaps. Their differences between two substrates under one metal beat predicting none, though for electrons only narrowly without the gaps of over 5 eV, but those between two metals on one substrate didn't: they were 0.44 eV off against 0.38, though 70% of those measured at 0.2 eV or more had the right sign. The works were compared with those of 62 pairs, mostly from liquid drops on ceramics or glass and then raised by 28% (the median by which the solid metals' calculated surface energies exceed their liquids' measured surface tensions), and were 0.76 J/m² too high on average, most of all on nitrides, SiC and diamond, and their differences were worse than predicting none (1.04 against 0.54 J/m²). The dipole is unchecked. Where two metals' barriers were calculated to differ by 0.65 eV or more, the measured difference was typically a third of that, so a ranking of metals is the calculation's, and may not hold in real contacts. The 25 electron barriers that were calculated at 0.6 eV or less, with 1.5 eV or more for holes, were 0.5 eV too low on average. About a fifth of the library was added after this comparison: most of its magnets, ordered alloys and semimetals, every crystal of over 24 atoms, and those with Pr, Nd or a noble gas. Eleven electron barriers with those metals, seven of them Cr's, were then 0.77 eV off, or 0.43 without Cr on BN, which was 2.2 eV too low. Three more were stopped unfinished.", "properties": {"electron barrier": {"bar": "missed, with an error in a change of substrate of 0.63 eV, against a bar of 0.40 and 1.31 for predicting no change", "least_change_taken_as_resolved": "0.65 eV"}, "hole barrier": {"bar": "missed, with an error in a change of substrate of 0.80 eV, against a bar of 0.40 and 1.71 for predicting no change", "least_change_taken_as_resolved": "0.8 eV"}}, "failed": {"a barrier's change between two metals on one substrate": "an error of 0.44 eV, against a bar of 0.40 and 0.38 for predicting no change", "work of separation": "an error in a change of 1.04 J/m², against a bar of 0.45 and 0.54 for predicting no change"}}, "known_limit": "Against measurements of liquid metals on crystals with a gap, this method's works of separation did worse than predicting no change. They are those of ideal, clean faces, and can be many times the measured ones, above all on diamond, SiC and nitrides.", "warnings": ["B₄C is a small ordered cell, which stands for a crystal whose mixed atoms are usually disordered. Its gap and band edges may differ from a random one's by a few tenths of an eV.", "Real boron carbide's gap is much narrower than any ordered cell's.", "Nothing tests how far the two crystals would react in time, or whether this interface could be grown. Other faces, endings or oxygen contents can give very different values."], "caution": "Some of these results are doubtful; see the notes after them.", "substrate": {"formula": "B4C", "space_group": "Cm", "lattice_lengths_A": [8.747, 5.592, 5.041], "face": "(010)", "cells_in_the_ending": 1, "outer_planes_before_relaxing": "B₂, B₂ at 0.5 Å, B₄C₃ at 1.4 Å, B₂ at 2.3 Å", "on_the_relaxed_bare_face": "each element's outermost atom lies at a depth of 0.0 Å for B and 1.7 Å for C", "hse06_gap_eV": 3.78, "r2scan_rvv10_gap_without_spin_orbit_coupling_eV": 3.19, "spin_orbit_coupling_included": false, "bare_ionisation_energy_eV": 6.68, "bare_electron_affinity_eV": 2.9}, "film": {"formula": "NbGa3", "space_group": "I4/mmm", "lattice_lengths_A": [3.779, 3.779, 8.69], "face": "(001)", "cells_in_the_ending": 1, "outer_planes_before_relaxing": "Ga₂, NbGa at 2.2 Å", "on_the_relaxed_bare_face": "each element's outermost atom lies at a depth of 0.0 Å for Ga and 2.3 Å for Nb", "note": "The lattice lengths are the unstrained crystal's, and the bare levels the strained film's.", "bare_work_function_eV": 4.6}, "fit": "8 cells of NbGa₃(001) on 3 of B₄C(010), with [120] along [100], in 115.9 Å² and 366 atoms; the film is strained by +3.7% and −2.1% in the plane and −0.2% along its normal", "values": {"electron_barrier_eV": 2.15, "hole_barrier_eV": 1.63, "work_of_separation_J_per_m2": 3.17, "shortest_distance_across_A": 2.02, "interface_dipole_eV": -0.44}, "standard_errors": {"electron_barrier_eV": 0.24, "hole_barrier_eV": 0.24, "work_of_separation_J_per_m2": 0.58, "shortest_distance_across_A": 0.05, "interface_dipole_eV": 0.06}, "definitions": {"electron_barrier_eV": "The substrate's conduction edge less the Fermi level.", "hole_barrier_eV": "The Fermi level less the substrate's valence edge.", "work_of_separation_J_per_m2": "The energy to part the interface into two relaxed slabs, with the film still strained.", "shortest_distance_across_A": "The shortest distance between an atom of the substrate and one of the film.", "interface_dipole_eV": "How far joining raises the film's levels against the substrate's, from where a common vacuum level puts them.", "standard_errors": "Rough allowances for tied endings or joined cells, a field in a slab, charge in r²SCAN's bands or a semimetal's gap on the k-mesh. They aren't statistical, and leave out the method's own error."}, "search": ["the learned potential PET-MAD, with D3's dispersion, relaxed 32 placings of 4 pairs of endings, and has a work of separation of 3.19 J/m² for this one, against its own bare slabs", "B₄C ends, before relaxing and in one cell of its face, in B₂, B₂ at 0.5 Å, B₄C₃ at 1.4 Å, B₂ at 2.3 Å", "NbGa₃ ends, before relaxing and in one cell of its face, in Ga₂, NbGa at 2.2 Å"], "other_endings": ["with NbGa₃ ending in NbGa, Ga₂ at 2.2 Å, the search's own cells rank 0.06 J/m² behind in the same DFT, and that pair was taken no further", "with B₄C ending in B, B₂ at 0.5 Å, B at 1.0 Å, B₄C₃ at 1.9 Å (the cut goes through a plane of B₂, and leaves it partly filled, with B) and NbGa₃ ending in NbGa, Ga₂ at 2.2 Å, the search's own cells rank 1.01 J/m² behind in the same DFT, and that pair was taken no further", "another pair of endings ties with the first, in this ranking or in the potential's alone, so its values could have come first"], "bonding": "shortest distance across 2.02 Å (Ga–C, the film's atom first); contacts within 1.17 times their covalent radii and 0.7 Å of both atoms' shortest: Ga–C 5.2 per nm² at 2.02–2.22 Å, Ga–B 10.3 per nm² at 2.04–2.26 Å", "structure": {"cell_A": [[-4.211, 7.666, 0.0], [-10.913, -7.666, 0.0], [0.0, 0.0, 43.2]], "symbols": "B B B B B B B B C C C B B B B B B B B B B B B C C C B B B B B B B B B B B B C C C B B B B B B B B B B B B C C C B B B B B B B B B B B B C C C B B B B B B B B B B B B C C C B B B B B B B B B B B B C C C B B B B B B B B B B B B C C C B B B B B B B B B B B B C C C B B B B B B B B B B B B C C C B B B B B B B B B B B B C C C B B B B B B B B B B B B C C C B B B B B B B B B B B B C C C B B B B B B B B B B B B C C C B B B B B B B B B B B B C C C B B B B B B B B B B B B C C C B B B B B B B B B B B B C C C B B B B B B B B B B B B C C C B B B B Nb Ga Ga Ga Nb Ga Ga Ga Nb Ga Ga Ga Nb Ga Ga Ga Nb Ga Ga Ga Nb Ga Ga Ga Nb Ga Ga Ga Nb Ga Ga Ga Nb Ga Ga Ga Nb Ga Ga Ga Nb Ga Ga Ga Nb Ga Ga Ga Nb Ga Ga Ga Nb Ga Ga Ga Nb Ga Ga Ga Nb Ga Ga Ga Nb Ga Ga Ga Nb Ga Ga Ga Nb Ga Ga Ga Nb Ga Ga Ga Nb Ga Ga Ga Nb Ga Ga Ga Nb Ga Ga Ga Nb Ga Ga Ga", "substrate_atoms": 270, "positions_from_the_learned_potential_A": [[-7.08, 4.87, 6.75], [-5.67, 5.7, 6.74], [-5.67, 4.17, 7.28], [-2.86, -1.26, 7.28], [-7.19, 3.76, 8.05], [-4.58, 5.27, 8.06], [-1.31, -0.84, 8.04], [-6.78, 1.48, 7.8], [-3.81, -2.36, 8.08], [-5.77, 0.56, 8.16], [-7.81, 2.39, 8.15], [-2.9, -1.08, 8.99], [-5.62, 4.01, 9.0], [-5.0, 1.02, 9.41], [-8.55, 1.91, 9.42], [-5.61, 5.76, 9.48], [-7.12, 4.85, 9.5], [-8.56, 0.2, 9.96], [-5.0, 2.72, 9.97], [-10.92, -7.66, 10.86], [-7.54, 1.41, 10.86], [-8.51, 2.93, 10.85], [-4.7, -2.35, 10.9], [-5.9, 1.5, 10.87], [-7.83, 4.38, 10.86], [-4.94, 6.26, 10.85], [-5.01, 2.73, 11.76], [-8.55, 0.19, 11.77], [-7.11, 4.85, 12.22], [-5.61, 5.76, 12.23], [-8.55, 1.92, 12.28], [-5.0, 1.02, 12.29], [-5.62, 4.02, 12.74], [-2.91, -1.1, 12.75], [-7.15, 3.83, 13.65], [-4.61, 5.25, 13.65], [-1.37, -0.89, 13.65], [-6.82, 1.49, 13.65], [-3.79, -2.33, 13.65], [-5.73, 0.56, 13.65], [-7.89, 2.44, 13.65], [-2.91, -1.1, 14.55], [-5.62, 4.02, 14.56], [-5.0, 1.02, 15.01], [-8.55, 1.92, 15.03], [-5.61, 5.76, 15.08], [-7.11, 4.85, 15.09], [-8.55, 0.19, 15.54], [-5.01, 2.73, 15.55], [-4.21, 7.66, 16.45], [-7.55, 1.42, 16.45], [-8.51, 2.94, 16.45], [-4.72, -2.35, 16.45], [-5.9, 1.51, 16.45], [-7.84, 4.39, 16.45], [-4.95, 6.27, 16.45], [-5.01, 2.73, 17.35], [-8.55, 0.19, 17.36], [-7.11, 4.85, 17.81], [-5.61, 5.76, 17.82], [-8.55, 1.92, 17.87], [-5.0, 1.02, 17.89], [-5.62, 4.02, 18.34], [-2.91, -1.1, 18.35], [-7.14, 3.82, 19.22], [-4.6, 5.25, 19.23], [-1.36, -0.89, 19.23], [-6.8, 1.48, 19.22], [-3.8, -2.35, 19.21], [-5.72, 0.56, 19.26], [-7.87, 2.42, 19.24], [-2.91, -1.1, 20.11], [-5.61, 4.02, 20.14], [-5.03, 1.03, 20.65], [-8.53, 1.94, 20.62], [-5.6, 5.73, 20.62], [-7.11, 4.86, 20.61], [-8.53, 0.21, 21.21], [-4.97, 2.76, 21.2], [-4.24, 7.56, 21.99], [-7.54, 1.52, 22.09], [-8.48, 3.04, 22.0], [-4.74, -2.32, 22.07], [-5.91, 1.53, 22.07], [-7.82, 4.49, 21.95], [-5.01, 6.18, 22.03], [-4.92, 2.7, 22.99], [-8.56, 0.4, 23.05], [-8.59, 2.13, 23.45], [-5.04, 1.04, 23.47], [-12.95, -2.79, 6.75], [-11.55, -1.96, 6.74], [-11.55, -3.5, 7.28], [-12.94, -1.26, 7.28], [-2.15, 3.76, 8.05], [-10.45, -2.39, 8.06], [-11.4, -0.84, 8.04], [-1.74, 1.48, 7.8], [-2.98, 5.3, 8.08], [-0.73, 0.56, 8.16], [-2.77, 2.39, 8.15], [-12.98, -1.08, 8.99], [-11.49, -3.66, 9.0], [-10.87, -6.65, 9.41], [-3.51, 1.91, 9.42], [-11.48, -1.91, 9.48], [-12.99, -2.82, 9.5], [-3.52, 0.2, 9.96], [-10.88, -4.94, 9.97], [-10.09, 0.01, 10.86], [-2.5, 1.41, 10.86], [-3.47, 2.93, 10.85], [-3.87, 5.32, 10.9], [-0.86, 1.5, 10.87], [-2.79, 4.38, 10.86], [-10.81, -1.41, 10.85], [-10.88, -4.93, 11.76], [-3.51, 0.19, 11.77], [-12.98, -2.82, 12.22], [-11.48, -1.91, 12.23], [-3.51, 1.92, 12.28], [-10.87, -6.65, 12.29], [-11.49, -3.64, 12.74], [-12.99, -1.1, 12.75], [-2.11, 3.83, 13.65], [-10.49, -2.41, 13.65], [-11.45, -0.89, 13.65], [-1.78, 1.49, 13.65], [-2.96, 5.34, 13.65], [-0.69, 0.56, 13.65], [-2.85, 2.44, 13.65], [-12.99, -1.1, 14.55], [-11.49, -3.64, 14.56], [-10.87, -6.65, 15.01], [-3.51, 1.92, 15.03], [-11.48, -1.91, 15.08], [-12.98, -2.82, 15.09], [-3.51, 0.19, 15.54], [-10.88, -4.93, 15.55], [-10.08, -0.0, 16.45], [-2.51, 1.42, 16.45], [-3.47, 2.94, 16.45], [-3.89, 5.32, 16.45], [-0.86, 1.51, 16.45], [-2.8, 4.39, 16.45], [-10.82, -1.4, 16.45], [-10.88, -4.93, 17.35], [-3.51, 0.19, 17.36], [-12.98, -2.82, 17.81], [-11.48, -1.91, 17.82], [-3.51, 1.92, 17.87], [-10.87, -6.65, 17.89], [-11.49, -3.64, 18.34], [-12.99, -1.1, 18.35], [-2.11, 3.83, 19.26], [-10.48, -2.43, 19.24], [-11.43, -0.9, 19.24], [-1.76, 1.5, 19.22], [-2.96, 5.33, 19.23], [-0.69, 0.56, 19.24], [-2.85, 2.42, 19.27], [-12.97, -1.1, 20.1], [-11.5, -3.65, 20.19], [-10.91, -6.66, 20.61], [-3.49, 1.92, 20.66], [-11.43, -1.92, 20.66], [-12.99, -2.8, 20.68], [-3.56, 0.14, 21.14], [-10.91, -4.95, 21.23], [-10.08, 0.02, 22.13], [-2.5, 1.36, 22.08], [-3.38, 2.95, 22.13], [-3.91, 5.28, 22.19], [-0.87, 1.39, 22.08], [-2.75, 4.45, 22.07], [-10.8, -1.42, 22.07], [-10.89, -5.14, 23.06], [-3.6, 0.14, 22.93], [-3.46, 1.8, 23.48], [-10.83, -6.86, 23.46], [-7.91, -2.79, 6.75], [-6.5, -1.96, 6.74], [-6.5, -3.5, 7.28], [-7.9, -1.26, 7.28], [-8.02, -3.9, 8.05], [-5.41, -2.39, 8.06], [-6.35, -0.84, 8.04], [-11.82, 1.48, 7.8], [-8.85, -2.36, 8.08], [-10.82, 0.56, 8.16], [-8.64, -5.28, 8.15], [-7.94, -1.08, 8.99], [-6.45, -3.66, 9.0], [-10.04, 1.02, 9.41], [-9.38, -5.76, 9.42], [-6.44, -1.91, 9.48], [-7.95, -2.82, 9.5], [-13.6, 0.2, 9.96], [-10.05, 2.72, 9.97], [-5.05, 0.01, 10.86], [-12.58, 1.41, 10.86], [-9.34, -4.74, 10.85], [-9.74, -2.35, 10.9], [-10.94, 1.5, 10.87], [-8.66, -3.28, 10.86], [-5.77, -1.41, 10.85], [-10.05, 2.73, 11.76], [-13.59, 0.19, 11.77], [-7.94, -2.82, 12.22], [-6.44, -1.91, 12.23], [-9.38, -5.74, 12.28], [-10.04, 1.02, 12.29], [-6.45, -3.64, 12.74], [-7.95, -1.1, 12.75], [-7.98, -3.83, 13.65], [-5.44, -2.41, 13.65], [-6.41, -0.89, 13.65], [-11.86, 1.49, 13.65], [-8.83, -2.33, 13.65], [-10.78, 0.56, 13.65], [-8.72, -5.23, 13.65], [-7.95, -1.1, 14.55], [-6.45, -3.64, 14.56], [-10.04, 1.02, 15.01], [-9.38, -5.74, 15.03], [-6.44, -1.91, 15.08], [-7.94, -2.82, 15.09], [-13.59, 0.19, 15.54], [-10.05, 2.73, 15.55], [-5.04, -0.0, 16.45], [-12.59, 1.42, 16.45], [-9.34, -4.73, 16.45], [-9.76, -2.35, 16.45], [-10.94, 1.51, 16.45], [-8.67, -3.28, 16.45], [-5.78, -1.4, 16.45], [-10.05, 2.73, 17.35], [-13.59, 0.19, 17.36], [-7.94, -2.82, 17.81], [-6.44, -1.91, 17.82], [-9.38, -5.74, 17.87], [-10.04, 1.02, 17.89], [-6.45, -3.64, 18.34], [-7.95, -1.1, 18.35], [-8.0, -3.84, 19.24], [-5.44, -2.42, 19.23], [-6.41, -0.9, 19.25], [-11.85, 1.48, 19.25], [-8.85, -2.34, 19.24], [-10.75, 0.56, 19.26], [-8.72, -5.24, 19.27], [-7.95, -1.1, 20.16], [-6.46, -3.64, 20.11], [-10.03, 1.01, 20.63], [-9.41, -5.73, 20.64], [-6.46, -1.93, 20.65], [-7.99, -2.82, 20.66], [-13.61, 0.18, 21.06], [-10.04, 2.75, 21.07], [-5.17, -0.03, 22.09], [-12.59, 1.4, 22.02], [-9.35, -4.75, 22.15], [-9.72, -2.35, 22.3], [-10.95, 1.52, 22.01], [-8.65, -3.28, 22.07], [-5.87, -1.47, 22.05], [-10.09, 2.83, 22.8], [-13.57, 0.12, 22.79], [-9.35, -5.94, 23.46], [-10.08, 1.22, 23.44], [-9.62, -4.32, 35.95], [-11.61, -2.41, 36.46], [-9.73, -2.4, 33.92], [-11.51, -4.31, 33.91], [-11.62, -2.39, 31.67], [-9.62, -4.31, 31.81], [-11.54, -4.3, 29.6], [-9.72, -2.38, 29.59], [-9.68, -4.25, 27.51], [-11.68, -2.35, 27.56], [-9.74, -2.46, 25.44], [-11.65, -4.03, 24.82], [-2.49, 3.35, 35.95], [-4.48, 5.26, 36.46], [-13.51, -2.4, 33.92], [-4.38, 3.35, 33.91], [-4.49, 5.27, 31.67], [-2.49, 3.35, 31.81], [-4.39, 3.38, 29.52], [-13.59, -2.35, 29.54], [-2.47, 3.41, 27.44], [-4.46, 5.23, 26.62], [-12.49, -1.71, 23.14], [-5.62, 3.87, 24.66], [-13.62, -0.49, 35.95], [-11.39, -6.24, 36.46], [-9.51, -6.23, 33.92], [-4.59, 7.19, 33.91], [-11.41, -6.23, 31.67], [-13.62, -0.48, 31.81], [-4.63, 7.2, 29.52], [-9.58, -6.2, 29.56], [-13.72, -0.43, 27.43], [-11.42, -6.11, 27.17], [-9.15, -5.85, 25.47], [-0.51, -0.23, 25.24], [-6.05, -0.49, 35.95], [-8.04, 1.42, 36.46], [-6.16, 1.43, 33.92], [-7.94, -0.48, 33.91], [-8.06, 1.44, 31.67], [-6.06, -0.48, 31.81], [-7.92, -0.5, 29.54], [-6.16, 1.42, 29.52], [-6.01, -0.55, 27.37], [-8.01, 1.33, 27.17], [-5.97, 1.18, 25.33], [-7.95, -0.74, 24.8], [-6.27, 3.35, 35.95], [-4.05, -2.41, 36.46], [-6.37, 5.27, 33.92], [-8.16, 3.35, 33.91], [-4.06, -2.39, 31.67], [-6.27, 3.35, 31.81], [-8.13, 3.35, 29.53], [-6.34, 5.27, 29.48], [-6.22, 3.28, 27.3], [-3.91, -2.44, 27.22], [-6.65, 5.72, 23.18], [-8.18, 3.22, 25.23], [-2.27, -0.49, 35.95], [-4.26, 1.42, 36.46], [-2.38, 1.43, 33.92], [-4.16, -0.48, 33.91], [-4.28, 1.44, 31.67], [-2.27, -0.48, 31.81], [-4.14, -0.49, 29.54], [-2.38, 1.47, 29.54], [-2.26, -0.38, 27.37], [-4.25, 1.47, 27.42], [-2.62, 1.84, 25.36], [-3.74, -0.73, 25.11], [-9.83, -0.49, 35.95], [-11.82, 1.42, 36.46], [-9.94, 1.43, 33.92], [-11.73, -0.48, 33.91], [-11.84, 1.44, 31.67], [-9.84, -0.48, 31.81], [-11.76, -0.46, 29.58], [-9.89, 1.4, 29.54], [-9.8, -0.54, 27.42], [-11.86, 1.46, 27.54], [-10.29, 1.32, 25.47], [-12.06, -0.92, 25.46], [-10.05, 3.35, 35.95], [-7.83, -2.41, 36.46], [-5.94, -2.4, 33.92], [-7.73, -4.31, 33.91], [-7.84, -2.39, 31.67], [-10.05, 3.35, 31.81], [-7.72, -4.3, 29.57], [-5.91, -2.41, 29.53], [-9.97, 3.29, 27.41], [-7.78, -2.5, 27.31], [-5.93, -2.49, 25.42], [-6.95, -3.02, 23.19]], "relaxed_positions_A": [[-7.08, 4.87, 6.75], [-5.67, 5.7, 6.74], [-5.67, 4.17, 7.28], [-2.86, -1.26, 7.28], [-7.19, 3.76, 8.05], [-4.58, 5.27, 8.06], [-1.31, -0.84, 8.04], [-6.78, 1.48, 7.8], [-3.81, -2.36, 8.08], [-5.77, 0.56, 8.16], [-7.81, 2.39, 8.15], [-2.9, -1.08, 8.99], [-5.62, 4.01, 9.0], [-5.0, 1.02, 9.41], [-8.55, 1.91, 9.42], [-5.61, 5.76, 9.48], [-7.12, 4.85, 9.5], [-8.56, 0.2, 9.96], [-5.0, 2.72, 9.97], [-10.92, -7.66, 10.86], [-7.54, 1.41, 10.86], [-8.51, 2.93, 10.85], [-4.7, -2.35, 10.9], [-5.9, 1.5, 10.87], [-7.83, 4.38, 10.86], [-4.94, 6.26, 10.85], [-5.01, 2.73, 11.76], [-8.55, 0.19, 11.77], [-7.11, 4.85, 12.22], [-5.61, 5.76, 12.23], [-8.55, 1.92, 12.28], [-5.0, 1.02, 12.29], [-5.62, 4.02, 12.74], [-2.91, -1.1, 12.75], [-7.15, 3.83, 13.65], [-4.61, 5.25, 13.65], [-1.37, -0.89, 13.65], [-6.82, 1.49, 13.65], [-3.79, -2.33, 13.65], [-5.73, 0.56, 13.65], [-7.89, 2.44, 13.65], [-2.91, -1.1, 14.55], [-5.62, 4.02, 14.56], [-5.0, 1.02, 15.01], [-8.55, 1.92, 15.03], [-5.61, 5.76, 15.08], [-7.11, 4.85, 15.09], [-8.55, 0.19, 15.54], [-5.01, 2.73, 15.55], [-4.21, 7.66, 16.45], [-7.55, 1.42, 16.45], [-8.51, 2.94, 16.45], [-4.72, -2.35, 16.45], [-5.9, 1.51, 16.45], [-7.84, 4.39, 16.45], [-4.95, 6.27, 16.45], [-5.01, 2.73, 17.35], [-8.55, 0.19, 17.36], [-7.11, 4.85, 17.81], [-5.61, 5.76, 17.82], [-8.55, 1.92, 17.87], [-5.0, 1.02, 17.89], [-5.62, 4.02, 18.34], [-2.91, -1.1, 18.35], [-7.14, 3.82, 19.23], [-4.61, 5.25, 19.23], [-1.37, -0.89, 19.23], [-6.81, 1.48, 19.25], [-3.79, -2.33, 19.22], [-5.72, 0.56, 19.27], [-7.88, 2.42, 19.24], [-2.91, -1.1, 20.13], [-5.61, 4.02, 20.14], [-5.01, 1.01, 20.66], [-8.53, 1.94, 20.64], [-5.6, 5.74, 20.61], [-7.12, 4.87, 20.61], [-8.53, 0.21, 21.22], [-4.99, 2.77, 21.2], [-4.22, 7.56, 22.02], [-7.54, 1.51, 22.11], [-8.49, 3.05, 22.02], [-4.71, -2.3, 22.13], [-5.9, 1.54, 22.08], [-7.8, 4.48, 21.96], [-4.98, 6.17, 22.0], [-4.96, 2.72, 23.01], [-8.57, 0.39, 23.08], [-8.6, 2.13, 23.48], [-5.07, 1.05, 23.49], [-12.95, -2.79, 6.75], [-11.55, -1.96, 6.74], [-11.55, -3.5, 7.28], [-12.94, -1.26, 7.28], [-2.15, 3.76, 8.05], [-10.45, -2.39, 8.06], [-11.4, -0.84, 8.04], [-1.74, 1.48, 7.8], [-2.98, 5.3, 8.08], [-0.73, 0.56, 8.16], [-2.77, 2.39, 8.15], [-12.98, -1.08, 8.99], [-11.49, -3.66, 9.0], [-10.87, -6.65, 9.41], [-3.51, 1.91, 9.42], [-11.48, -1.91, 9.48], [-12.99, -2.82, 9.5], [-3.52, 0.2, 9.96], [-10.88, -4.94, 9.97], [-10.09, 0.01, 10.86], [-2.5, 1.41, 10.86], [-3.47, 2.93, 10.85], [-3.87, 5.32, 10.9], [-0.86, 1.5, 10.87], [-2.79, 4.38, 10.86], [-10.81, -1.41, 10.85], [-10.88, -4.93, 11.76], [-3.51, 0.19, 11.77], [-12.98, -2.82, 12.22], [-11.48, -1.91, 12.23], [-3.51, 1.92, 12.28], [-10.87, -6.65, 12.29], [-11.49, -3.64, 12.74], [-12.99, -1.1, 12.75], [-2.11, 3.83, 13.65], [-10.49, -2.41, 13.65], [-11.45, -0.89, 13.65], [-1.78, 1.49, 13.65], [-2.96, 5.34, 13.65], [-0.69, 0.56, 13.65], [-2.85, 2.44, 13.65], [-12.99, -1.1, 14.55], [-11.49, -3.64, 14.56], [-10.87, -6.65, 15.01], [-3.51, 1.92, 15.03], [-11.48, -1.91, 15.08], [-12.98, -2.82, 15.09], [-3.51, 0.19, 15.54], [-10.88, -4.93, 15.55], [-10.08, -0.0, 16.45], [-2.51, 1.42, 16.45], [-3.47, 2.94, 16.45], [-3.89, 5.32, 16.45], [-0.86, 1.51, 16.45], [-2.8, 4.39, 16.45], [-10.82, -1.4, 16.45], [-10.88, -4.93, 17.35], [-3.51, 0.19, 17.36], [-12.98, -2.82, 17.81], [-11.48, -1.91, 17.82], [-3.51, 1.92, 17.87], [-10.87, -6.65, 17.89], [-11.49, -3.64, 18.34], [-12.99, -1.1, 18.35], [-2.11, 3.83, 19.26], [-10.48, -2.42, 19.25], [-11.44, -0.9, 19.24], [-1.78, 1.49, 19.25], [-2.96, 5.34, 19.24], [-0.69, 0.56, 19.25], [-2.86, 2.43, 19.27], [-12.97, -1.1, 20.12], [-11.49, -3.65, 20.18], [-10.89, -6.67, 20.62], [-3.49, 1.93, 20.68], [-11.44, -1.91, 20.67], [-12.97, -2.81, 20.69], [-3.54, 0.15, 21.18], [-10.9, -4.95, 21.23], [-10.09, 0.01, 22.14], [-2.5, 1.37, 22.1], [-3.39, 2.97, 22.15], [-3.88, 5.28, 22.16], [-0.86, 1.4, 22.1], [-2.72, 4.44, 22.09], [-10.82, -1.42, 22.08], [-10.88, -5.13, 23.07], [-3.58, 0.18, 22.98], [-3.48, 1.84, 23.5], [-10.81, -6.86, 23.5], [-7.91, -2.79, 6.75], [-6.5, -1.96, 6.74], [-6.5, -3.5, 7.28], [-7.9, -1.26, 7.28], [-8.02, -3.9, 8.05], [-5.41, -2.39, 8.06], [-6.35, -0.84, 8.04], [-11.82, 1.48, 7.8], [-8.85, -2.36, 8.08], [-10.82, 0.56, 8.16], [-8.64, -5.28, 8.15], [-7.94, -1.08, 8.99], [-6.45, -3.66, 9.0], [-10.04, 1.02, 9.41], [-9.38, -5.76, 9.42], [-6.44, -1.91, 9.48], [-7.95, -2.82, 9.5], [-13.6, 0.2, 9.96], [-10.05, 2.72, 9.97], [-5.05, 0.01, 10.86], [-12.58, 1.41, 10.86], [-9.34, -4.74, 10.85], [-9.74, -2.35, 10.9], [-10.94, 1.5, 10.87], [-8.66, -3.28, 10.86], [-5.77, -1.41, 10.85], [-10.05, 2.73, 11.76], [-13.59, 0.19, 11.77], [-7.94, -2.82, 12.22], [-6.44, -1.91, 12.23], [-9.38, -5.74, 12.28], [-10.04, 1.02, 12.29], [-6.45, -3.64, 12.74], [-7.95, -1.1, 12.75], [-7.98, -3.83, 13.65], [-5.44, -2.41, 13.65], [-6.41, -0.89, 13.65], [-11.86, 1.49, 13.65], [-8.83, -2.33, 13.65], [-10.78, 0.56, 13.65], [-8.72, -5.23, 13.65], [-7.95, -1.1, 14.55], [-6.45, -3.64, 14.56], [-10.04, 1.02, 15.01], [-9.38, -5.74, 15.03], [-6.44, -1.91, 15.08], [-7.94, -2.82, 15.09], [-13.59, 0.19, 15.54], [-10.05, 2.73, 15.55], [-5.04, -0.0, 16.45], [-12.59, 1.42, 16.45], [-9.34, -4.73, 16.45], [-9.76, -2.35, 16.45], [-10.94, 1.51, 16.45], [-8.67, -3.28, 16.45], [-5.78, -1.4, 16.45], [-10.05, 2.73, 17.35], [-13.59, 0.19, 17.36], [-7.94, -2.82, 17.81], [-6.44, -1.91, 17.82], [-9.38, -5.74, 17.87], [-10.04, 1.02, 17.89], [-6.45, -3.64, 18.34], [-7.95, -1.1, 18.35], [-7.99, -3.84, 19.24], [-5.45, -2.41, 19.24], [-6.41, -0.89, 19.26], [-11.86, 1.49, 19.26], [-8.84, -2.33, 19.24], [-10.76, 0.56, 19.26], [-8.73, -5.24, 19.26], [-7.94, -1.1, 20.18], [-6.46, -3.64, 20.12], [-10.02, 1.0, 20.63], [-9.39, -5.73, 20.65], [-6.44, -1.93, 20.67], [-7.97, -2.82, 20.67], [-13.6, 0.17, 21.09], [-10.04, 2.75, 21.07], [-5.13, -0.06, 22.12], [-12.58, 1.41, 22.03], [-9.34, -4.74, 22.14], [-9.73, -2.35, 22.26], [-10.94, 1.53, 22.01], [-8.65, -3.28, 22.07], [-5.86, -1.47, 22.08], [-10.11, 2.83, 22.81], [-13.54, 0.11, 22.84], [-9.33, -5.92, 23.48], [-10.1, 1.21, 23.46], [-9.69, -4.3, 36.08], [-11.68, -2.39, 36.59], [-9.8, -2.39, 34.05], [-11.58, -4.3, 34.04], [-11.69, -2.38, 31.8], [-9.69, -4.3, 31.94], [-11.61, -4.29, 29.71], [-9.8, -2.36, 29.69], [-9.78, -4.23, 27.57], [-11.76, -2.33, 27.57], [-9.86, -2.39, 25.55], [-11.65, -3.99, 24.78], [-2.56, 3.36, 36.08], [-4.55, 5.27, 36.59], [-13.58, -2.39, 34.05], [-4.45, 3.37, 34.04], [-4.56, 5.29, 31.8], [-2.56, 3.37, 31.94], [-4.45, 3.37, 29.62], [-13.67, -2.34, 29.63], [-2.51, 3.4, 27.57], [-4.55, 5.24, 26.86], [-12.48, -1.77, 23.23], [-5.71, 3.75, 24.82], [-13.69, -0.47, 36.08], [-11.46, -6.23, 36.59], [-9.58, -6.22, 34.05], [-4.66, 7.2, 34.04], [-11.48, -6.21, 31.8], [-13.69, -0.46, 31.94], [-4.7, 7.21, 29.61], [-9.65, -6.19, 29.66], [-13.78, -0.4, 27.49], [-11.5, -6.11, 27.21], [-9.03, -5.64, 25.49], [-0.42, -0.23, 25.31], [-6.12, -0.47, 36.08], [-8.11, 1.44, 36.59], [-6.23, 1.45, 34.05], [-8.01, -0.47, 34.04], [-8.13, 1.45, 31.8], [-6.13, -0.46, 31.94], [-7.99, -0.48, 29.67], [-6.21, 1.44, 29.61], [-6.17, -0.52, 27.51], [-8.09, 1.37, 27.18], [-5.98, 0.89, 25.33], [-8.01, -0.78, 24.84], [-6.34, 3.36, 36.08], [-4.12, -2.39, 36.59], [-6.44, 5.28, 34.05], [-8.23, 3.37, 34.04], [-4.13, -2.38, 31.8], [-6.34, 3.37, 31.94], [-8.19, 3.36, 29.61], [-6.43, 5.28, 29.56], [-6.33, 3.33, 27.42], [-3.99, -2.32, 27.01], [-6.43, 5.41, 23.18], [-8.24, 3.26, 25.26], [-2.34, -0.47, 36.08], [-4.33, 1.44, 36.59], [-2.45, 1.45, 34.05], [-4.23, -0.47, 34.04], [-4.35, 1.45, 31.8], [-2.34, -0.46, 31.94], [-4.22, -0.48, 29.62], [-2.47, 1.47, 29.62], [-2.32, -0.38, 27.46], [-4.34, 1.45, 27.34], [-2.68, 2.08, 25.37], [-3.01, -0.79, 24.94], [-9.9, -0.47, 36.08], [-11.89, 1.44, 36.59], [-10.01, 1.45, 34.05], [-11.8, -0.47, 34.04], [-11.91, 1.45, 31.8], [-9.91, -0.46, 31.94], [-11.82, -0.45, 29.69], [-9.96, 1.43, 29.65], [-9.86, -0.52, 27.5], [-11.92, 1.48, 27.66], [-10.38, 1.41, 25.52], [-12.14, -0.79, 25.51], [-10.12, 3.36, 36.08], [-7.9, -2.39, 36.59], [-6.01, -2.39, 34.05], [-7.8, -4.3, 34.04], [-7.91, -2.38, 31.8], [-10.12, 3.37, 31.94], [-7.8, -4.28, 29.68], [-5.97, -2.41, 29.61], [-10.03, 3.32, 27.48], [-7.88, -2.49, 27.38], [-6.05, -2.48, 25.47], [-6.96, -3.02, 23.22]], "largest_force_eV_per_A": 0.057}, "notes_on_the_results": {"warnings": ["Alone, the slab of B₄C has states deep in its gap, as a face that isn't fully reconstructed does. Its bare levels, the dipole and the work may therefore be far from a real surface's, and so may the line-up where the crystals hardly bond.", "The joined cell has rearranged, moving an atom of Ga in NbGa₃ by 2.6 Å, and another search could end elsewhere.", "The crystals have begun to react or mix, and the values include that. These atoms have lost at least half of their shortest bonds to their own crystal, and are bonded to the other: 3 Ga of NbGa₃ (from Ga to C).", "Alone, the slab of B₄C has rearranged, moving an atom of B by 1.9 Å. Its bare levels are that slab's, and the work is measured against it.", "The method joins the film to the table's slab again only where under 0.5 J/m² of work is left, so this joined cell is the search's own, and may not be the lowest. A lower one would have a higher work, and could have another line-up and dipole.", "The comparison with measurements had each search's own bare slabs and joined cell, so it doesn't test a work that is found this way."]}, "run_times": ["structure search with the learned potential PET-MAD and D3 (366 atoms): 1,833 s on 16 vCPUs (AMD EPYC).", "r²SCAN+rVV10 potentials and edges of a bulk crystal in our DFT code (15 atoms): 5 s on 16 vCPUs (AMD EPYC).", "HSE06 band edges of a bulk crystal in our DFT code (15 atoms): 6 s on 16 vCPUs (AMD EPYC).", "r²SCAN+rVV10 relaxation of a slab in our DFT code, 7 runs (96 to 366 atoms): 305 to 3,835 s each on 16 vCPUs (AMD EPYC, Intel Xeon).", "r²SCAN+rVV10 single point of a slab in our DFT code, 3 runs (366 atoms): 390 to 872 s each on 60 vCPUs (AMD EPYC, Intel Xeon).", "r²SCAN+rVV10 single point of a slab in our DFT code, 4 runs (96 to 270 atoms): 163 to 196 s each on 16 vCPUs (AMD EPYC).", "r²SCAN+rVV10 single point of the table's slab in our DFT code (270 atoms): 160 s on 16 vCPUs (AMD EPYC).", "HSE06 band edges of B₄C, at listed points and over the zone, in our DFT code (15 atoms): 14 s on 16 vCPUs (AMD EPYC)."]}